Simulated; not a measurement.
{"film": "amorphous In–Ga–Zn oxide (In:Ga:Zn = 5:1:6)", "defect": "an oxygen vacancy", "series": "Oxygen vacancies in amorphous In–Ga–Zn oxide (In:Ga:Zn = 5:1:6), from site to site", "method": "Plane-wave PAW DFT in our DFT code, at the one k-point (¼, ¼, ¼) and at the film's own fixed lattice. r²SCAN found the structures, with the middle of a smooth cutoff at 330 eV in the searches and then at 540 eV. HSE06, DD-PBE0 and HISS are single points at those structures, at 510 eV. DD-PBE0 has 1/ε∞ = 0.256 of exact exchange, by the film's calculated ε∞, and HISS is a double range-separated hybrid. An even number of electrons was relaxed without spin, and then tested for a lower magnetic state in r²SCAN, but in the hybrids only at saddles with a narrow gap. \"HSE06, relaxed\" is no single point, but has each structure converged again in HSE06. At each charge DFT relaxed starting structures about the site, and for a full shell that stayed there a learned potential proposed more. The lowest form at the site was taken, which needn't be the lowest in the cell. Where hops were searched, it then settled, step by step, into any lower minimum that it reaches with its electrons kept, either over less than 0.2 eV or, if that minimum is no hop away, by a way no higher than its lowest hop. Values are for the settled form unless they say otherwise. A vacancy lies at that O site of the perfect film which is left over when all O are matched to those by the least movement, so it can move while trapped electrons stay on some of the same metals. An ionised one often settles at another site, and its main level then includes that move. Annealing, which wasn't done, would let an ionised one find lower sites and the glass close up further about it, and so raise its levels. A hop moves an O or H by over 1.5 Å to another site, or changes what an H is bonded to. It keeps any trapped electrons at every minimum and saddle on its way, and in r²SCAN has a barrier back of at least 0.15 eV. Its barrier is r²SCAN's highest saddle over the start, with no zero-point energy or correction for images. Where it has several, those within 0.1 eV of that one were tested too, and some lower ones, as where its prefactor is large. Its rate adds the waiting time over any of them that lengthens the wait by a quarter or more in some method. An untested one may still be the slowest. A rate is along that one way, and counts no time in any minimum but the start. A hop's end may fall further. A single hop may be undone, so these aren't the activation energies of diffusion. Climbing-image nudged elastic bands (NEBs) ran towards the likeliest neighbouring minima. A saddle was sought at each hump, and any that converged was relaxed down both sides, until saddles, or NEBs with no hump, joined the two ends, or a few rounds had run. The lowest hops found are given, with each sort of end in turn. Rates are from harmonic transition-state theory with quantum modes and no thermal expansion, times Skodje and Truhlar's tunnelling factor for a parabolic barrier. A prefactor is one saddle's rate divided by exp(−barrier/kT), so it includes the zero-point energy, which the barrier leaves out. Every method's rate has r²SCAN's prefactor, in which any other mode within 15 cm⁻¹ of zero counts as 15. The modes are the whole cell's, at the lower cutoff. Structures and charges are r²SCAN's. In, Ga and Zn count as bonded to O within 2.65, 2.35 and 2.5 Å, and to H within 2.45, 2.2 and 2.25. A bond to O is broken or made if it passes that by 0.15 Å on both sides. Coordinates are in Å from the O, the vacant site, the H or the middle of two H.", "film's_making": "The film is modelled by 7 cubic, periodic and stoichiometric cells of 162 atoms, with no surface and no hydrogen of their own. A learned potential cooled each from a melt, at 10 K/ps from 1,900 to 700 K, at no pressure. 1 more of this film's cells was dropped for beginning to crystallise. r²SCAN relaxed the cells to zero pressure, though a cube keeps a shear stress of about 1 GPa, and aged them: it put a vacancy (neutral, and +2) or a proton at each O, or a hydride beside each metal atom, relaxed, undid that and relaxed again, and kept any form that was over 0.04 eV lower with no O–O or metal–metal bond. A wider search can still find lower ones. A sputtered or ALD film isn't made so, and its structure may differ.", "known_errors": "At 34 sites r²SCAN's search was repeated with twice the effort and another seed. Of their 50 lowest barriers, 37 stayed within 0.05 eV. The rest moved by a median of 24%, and three several-fold, mostly as the defect began in another form. At the full cutoff and with opposite finite differences, 12 hops' r²SCAN prefactors moved by 0.08 of a decade (root mean square; 20%), but the harmonic approximation itself wasn't tested. Converged again in cells eight times as large, in r²SCAN at the lower cutoff, 61 barriers moved by 0.10 eV (root mean square; 12% of their mean), and most where the defect rearranges the film widely. Nine more had saddles whose filled level lay over r²SCAN's conduction edge or within 0.3 eV of it, and at least four of those ionised. Even with their electrons kept at the defect, the nine fell by 25% on average (17% in HSE06 at those structures), and two by over 75%. At the same structures, 31 r²SCAN barriers differed in VASP by 0.05 eV (root mean square; 6%). Against the RPA at the same structures, 36 barriers of defects with H were on average 12% lower in r²SCAN, and 7 to 8% in HSE06 and DD-PBE0, while HISS's scattered by 12%. For 24 of bare vacancies, the root mean square difference was 5% in HSE06 and DD-PBE0, 10% in r²SCAN and 14% in HISS. ", "lab_check": "We found no measured barrier or rate that is known to be this defect's, so these values are unchecked. Models of films' anneals and transistors' drift that were built on like calculations have missed their tests against measurements.", "cell": {"atoms": "In30 Ga6 Zn36 O90", "side_Å": 12.75, "film's_density_g/cm³": 6.14}, "site": "cell 6, site 120 (In2Zn2), an O that was chosen at random, apart from its cell's others", "charges": [{"charge": "+2", "start": {"vacant_O_site_in_the_perfect_film": {"its_metals_(and_how_many_O_each_has)": "Zn at 1.99 Å (4 O), In at 2.05 Å (6 O), Zn at 2.12 Å (4 O), In at 2.31 Å (6 O)", "Bader_charge_e": -1.29, "electron's_potential_energy_over_the_mean_at_O_eV": 0.34}}, "search": "12 relaxations at neighbouring places, 13 NEBs and 12 saddles", "hops": [{"hop": "the vacancy moves", "saddles_on_the_way": 1, "film's_change": {"furthest_move": "O by 1.94 Å", "move_over_0.5_Å": "1 O and 2 Zn", "bonds_broken": "2 Zn–O", "bonds_made": "1 In–O and 1 Zn–O"}, "saddle": {"its_unstable_mode_moves_most": "O", "moving_O's_metals": "Zn at 1.86 Å (3 O), Zn at 1.88 Å (4 O), Zn at 1.92 Å (4 O)", "atoms_within_3.5_Å_of_the_moving_O_xyz": "O 0.00 0.00 0.00; Zn 1.58 0.55 0.81; Zn -1.46 1.16 -0.19; Zn 0.15 -1.90 -0.18; O 1.61 -2.00 -1.52; O -2.63 0.46 -1.53; Zn -1.92 -1.28 -2.07; O 1.59 2.07 1.89; O -1.37 2.84 0.66; O 3.13 -0.51 0.61; O -1.47 -2.81 -0.85; O 1.16 -2.81 1.27; Zn -2.15 0.03 2.60; In 0.85 1.09 -3.15", "imaginary_wavenumber_cm⁻¹": 78}, "end": {"metals_about_the_emptied_site": "Zn4"}, "end_over_the_start_eV": {"r²SCAN": 0.07, "HSE06": 0.08, "DD-PBE0": 0.08, "HISS": 0.09, "HSE06, relaxed": 0.08}, "barrier_eV": {"r²SCAN": 0.32, "HSE06": 0.32, "DD-PBE0": 0.32, "HISS": 0.3, "HSE06, relaxed": 0.32}, "barrier's_range_across_methods": {"eV": 0.02, "percent_of_their_mean": 6}, "zero-point_change_eV": 0.01, "rates": {"100 °C": {"prefactor_THz": 3.4, "log10_of_the_rate_per_second": {"r²SCAN": 8.3, "HSE06": 8.2, "DD-PBE0": 8.2, "HISS": 8.4, "HSE06, relaxed": 8.2}, "range_in_decades": 0.3}, "250 °C": {"prefactor_THz": 3.7, "log10_of_the_rate_per_second": {"r²SCAN": 9.5, "HSE06": 9.5, "DD-PBE0": 9.5, "HISS": 9.6, "HSE06, relaxed": 9.5}, "range_in_decades": 0.2}, "400 °C": {"prefactor_THz": 3.8, "log10_of_the_rate_per_second": {"r²SCAN": 10.2, "HSE06": 10.2, "DD-PBE0": 10.2, "HISS": 10.3, "HSE06, relaxed": 10.2}, "range_in_decades": 0.1}}}, {"hop": "the vacancy moves", "saddles_on_the_way": 1, "film's_change": {"furthest_move": "O by 2.55 Å", "move_over_0.5_Å": "2 O and 1 Zn", "bonds_broken": "1 In–O and 2 Zn–O", "bonds_made": "1 In–O and 1 Zn–O"}, "saddle": {"its_unstable_mode_moves_most": "O", "moving_O's_metals": "Zn at 1.81 Å (3 O), In at 2.00 Å (5 O)", "atoms_within_3.5_Å_of_the_moving_O_xyz": "O 0.00 0.00 0.00; Zn -1.51 -0.05 1.00; In 0.50 -1.51 -1.22; O 2.45 -0.10 -1.23; Ga 2.83 0.55 0.49; O -1.26 1.29 2.33; O -1.04 -2.83 -0.73; O 0.23 -0.62 -3.08; O 2.09 1.97 1.36; In 1.52 1.40 -2.43; O -0.45 2.01 -2.50; Zn 0.59 1.98 2.57; In -1.82 0.35 -2.82", "imaginary_wavenumber_cm⁻¹": 111}, "end": {"metals_about_the_emptied_site": "InZn3"}, "end_over_the_start_eV": {"r²SCAN": -0.13, "HSE06": -0.28, "DD-PBE0": -0.28, "HISS": -0.44, "HSE06, relaxed": -0.29}, "barrier_eV": {"r²SCAN": 0.73, "HSE06": 0.69, "DD-PBE0": 0.7, "HISS": 0.68, "HSE06, relaxed": 0.69}, "barrier's_range_across_methods": {"eV": 0.04, "percent_of_their_mean": 6}, "zero-point_change_eV": 0.01, "rates": {"100 °C": {"prefactor_THz": 6.1, "log10_of_the_rate_per_second": {"r²SCAN": 3.0, "HSE06": 3.4, "DD-PBE0": 3.4, "HISS": 3.6, "HSE06, relaxed": 3.4}, "range_in_decades": 0.6}, "250 °C": {"prefactor_THz": 6.7, "log10_of_the_rate_per_second": {"r²SCAN": 5.8, "HSE06": 6.1, "DD-PBE0": 6.1, "HISS": 6.2, "HSE06, relaxed": 6.2}, "range_in_decades": 0.4}, "400 °C": {"prefactor_THz": 7.0, "log10_of_the_rate_per_second": {"r²SCAN": 7.4, "HSE06": 7.7, "DD-PBE0": 7.6, "HISS": 7.7, "HSE06, relaxed": 7.7}, "range_in_decades": 0.3}}}, {"hop": "the vacancy moves", "saddles_on_the_way": 1, "film's_change": {"furthest_move": "O by 2.05 Å", "move_over_0.5_Å": "1 O and 1 Zn", "bonds_broken": "1 In–O and 1 Zn–O", "bonds_made": "2 In–O and 1 Zn–O"}, "saddle": {"its_unstable_mode_moves_most": "O", "moving_O's_metals": "Zn at 2.03 Å (4 O), In at 2.07 Å (5 O), In at 2.54 Å (6 O)", "atoms_within_3.5_Å_of_the_moving_O_xyz": "O 0.00 0.00 0.00; Zn -1.25 -0.82 1.38; In 2.03 0.38 0.02; In -0.34 1.88 -1.67; Zn 0.17 1.32 2.35; O -1.81 0.29 -2.10; O 1.86 0.46 2.16; O 1.83 1.18 -1.92; In 0.55 -2.89 -0.42; O -1.69 0.85 2.34; O -0.10 -1.84 2.64; Zn 1.83 -1.56 2.23; Zn -3.17 -0.36 -0.74; O -2.69 -1.82 0.54; Zn -1.14 -1.37 -3.00", "imaginary_wavenumber_cm⁻¹": 176}, "end": {"metals_about_the_emptied_site": "In2Zn"}, "end_over_the_start_eV": {"r²SCAN": 0.09, "HSE06": 0.0, "DD-PBE0": 0.0, "HISS": -0.07, "HSE06, relaxed": -0.02}, "barrier_eV": {"r²SCAN": 0.73, "HSE06": 0.8, "DD-PBE0": 0.81, "HISS": 0.92, "HSE06, relaxed": 0.8}, "barrier's_range_across_methods": {"eV": 0.19, "percent_of_their_mean": 23}, "zero-point_change_eV": -0.03, "rates": {"100 °C": {"prefactor_THz": 27.0, "log10_of_the_rate_per_second": {"r²SCAN": 3.5, "HSE06": 2.6, "DD-PBE0": 2.5, "HISS": 0.9, "HSE06, relaxed": 2.6}, "range_in_decades": 2.6}, "250 °C": {"prefactor_THz": 26.0, "log10_of_the_rate_per_second": {"r²SCAN": 6.3, "HSE06": 5.7, "DD-PBE0": 5.6, "HISS": 4.5, "HSE06, relaxed": 5.7}, "range_in_decades": 1.8}, "400 °C": {"prefactor_THz": 25.0, "log10_of_the_rate_per_second": {"r²SCAN": 7.9, "HSE06": 7.4, "DD-PBE0": 7.3, "HISS": 6.5, "HSE06, relaxed": 7.4}, "range_in_decades": 1.4}}}]}, {"charge": "0", "start": {"vacant_O_site_in_the_perfect_film": {"its_metals_(and_how_many_O_each_has)": "Zn at 1.99 Å (4 O), In at 2.05 Å (6 O), Zn at 2.12 Å (4 O), In at 2.31 Å (6 O)", "Bader_charge_e": -1.29, "electron's_potential_energy_over_the_mean_at_O_eV": 0.34}, "trapped_electrons": {"of_the_highest_filled_level": "In with 4 O has 22% (and gains 0.75 e), Zn with 3 O has 10% (and gains 0.21 e)", "closest_of_those_metals": "In–Zn at 3.31 Å, against 4.03 in the perfect film"}}, "search": "13 relaxations at neighbouring places, 9 NEBs and 11 saddles", "ionising": "It can give electrons to the conduction band. In r²SCAN the lowest such way found has its top 0.75 eV over the start. That is only an upper bound, and has no rate, since the band lies well over its true edge at this k-point. That way is lower than any hop that was found at this charge, so in r²SCAN it would probably ionise first.", "hops": [{"hop": "the vacancy moves", "saddles_on_the_way": 1, "film's_change": {"furthest_move": "O by 3.92 Å", "move_over_0.5_Å": "1 O and 1 Zn", "bonds_broken": "1 In–O, 1 Ga–O and 1 Zn–O", "bonds_made": "3 In–O and 2 Zn–O"}, "saddle": {"its_unstable_mode_moves_most": "O", "moving_O's_metals": "Zn at 2.00 Å (4 O), In at 2.18 Å (5 O), Zn at 2.40 Å (4 O), In at 2.46 Å (5 O)", "atoms_within_3.5_Å_of_the_moving_O_xyz": "O 0.00 0.00 0.00; Zn -0.48 0.41 1.90; In 0.23 -1.08 -1.89; Zn 0.54 -2.03 1.17; In -2.05 1.27 -0.52; O -2.33 0.02 1.32; O -1.66 -0.10 -2.10; O 1.77 0.36 -2.09; Ga 0.60 2.79 -0.45; O 0.66 -0.87 2.70; Zn -2.38 -1.70 0.45; O -0.69 2.20 2.51", "imaginary_wavenumber_cm⁻¹": 322}, "end": {"trapped_electrons": {"of_the_highest_filled_level": "Ga with 3 O has 21% (and gains 0.67 e), In with 4 O has 15% (and gains 0.47 e)", "closest_of_those_metals": "Ga–In at 2.73 Å, against 3.33 in the perfect film"}, "metals_about_the_emptied_site": "InGaZn"}, "end_over_the_start_eV": {"r²SCAN": 0.03, "HSE06": 0.21, "DD-PBE0": 0.2, "HISS": 0.25, "HSE06, relaxed": 0.22}, "barrier_eV": {"r²SCAN": 3.01, "HSE06": 3.3, "DD-PBE0": 3.35, "HISS": 3.73, "HSE06, relaxed": 3.3}, "barrier's_range_across_methods": {"eV": 0.72, "percent_of_their_mean": 21}, "zero-point_change_eV": -0.06, "rates": {"100 °C": {"prefactor_THz": 47.0, "log10_of_the_rate_per_second": {"HSE06": -30.8, "DD-PBE0": -31.6, "HISS": -36.7, "HSE06, relaxed": -30.9}, "range_in_decades": 5.9}, "250 °C": {"prefactor_THz": 38.0, "log10_of_the_rate_per_second": {"HSE06": -18.2, "DD-PBE0": -18.7, "HISS": -22.3, "HSE06, relaxed": -18.3}, "range_in_decades": 4.2}, "400 °C": {"prefactor_THz": 34.0, "log10_of_the_rate_per_second": {"HSE06": -11.1, "DD-PBE0": -11.6, "HISS": -14.4, "HSE06, relaxed": -11.2}, "range_in_decades": 3.2}}, "notes": ["At the saddle, in r²SCAN, the highest filled level lies over the conduction edge or within 0.3 eV of it, so in a larger cell the band may take its electrons.", "At the saddle, in DD-PBE0 and HISS, two electrons are unpaired, though the structure was found without spin.", "At the saddle, the program warns of gap_may_close in HSE06."]}]}], "note_on_the_runs": "A run of rough relaxations has up to four, with the time of all and the steps of the longest.", "run_times": ["rough r²SCAN relaxations of a search, in our DFT code, 7 runs (161 atoms): 102 to 420 s each on 8 vCPUs (AMD EPYC).", "rough r²SCAN bands, with their saddles and descents, in our DFT code, 22 runs (161 atoms): 319 to 1,224 s each on 8 vCPUs (AMD EPYC).", "r²SCAN saddle search and single point, in our DFT code, 5 runs (161 atoms): 223 to 450 s each on 8 vCPUs (AMD EPYC).", "single points in HSE06, DD-PBE0, HISS, with the search for lower states, in our DFT code, 8 runs (161 atoms): 36 to 232 s each on one H200.", "HSE06 saddle search and single point, in our DFT code, 4 runs (161 atoms): 28 to 34 s each on one H200.", "r²SCAN relaxation and single point, in our DFT code, 4 runs (161 atoms): 233 to 252 s each on 8 vCPUs (AMD EPYC).", "HSE06 relaxation and single point, in our DFT code, 4 runs (161 atoms): 21 to 26 s each on one H200.", "the whole cell's rough r²SCAN force constants, by finite differences, in our DFT code, 6 runs (161 atoms): 149 to 182 s each on one H200."]}